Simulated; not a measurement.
{"series": "Diffusion of H as an interstitial along grain boundaries of IrAl (CsCl type)", "what_changes": "the boundary", "about": "These values are gathered from the members' own records, and the series may have further members that aren't given here. A pair of members is compared in the methods that have both. The methods disagree on it if two put it in opposite orders, each by more than any stated margin, and it's otherwise too close to tell if one is within that margin. Signs are counted likewise. A percentage is null where the mean size is within the margin. Agreement between methods doesn't show that they're right.", "quantities": [{"quantity": "migration barrier in the easiest direction, in eV", "methods_and_checks": ["r²SCAN forms and saddles in the DFT code, from a learned potential's search, with the other methods as single points on those structures, scaled to their own lattices. They're at 0 K, with one defect in a small periodic cell. Each migration barrier counts from the lowest state in its own cell, so a boundary that binds the mover can have a higher one than the crystal and still carry more. A migration barrier leaves out the cost of forming the defect. Antisites weren't sought beside a guest, while one of the host's own defects stands for any small group that was found with that atom less or more. Too few measurements could be compared to pass or fail our migration barriers in conducting compounds. The mean error of r²SCAN was 1.56 eV for 3 loosely measured activation energies of guests in films of TiN (205% of their size, with all of ours too high). Such measurements disagree widely, and a film may have open gaps between its grains."], "members": [{"member": "Σ3 (112)[1-10] symmetric tilt boundary", "r²SCAN": 0.88, "PBEsol": 0.89, "RPBE": 0.81}, {"member": "Σ5 (310)[001] symmetric tilt boundary", "r²SCAN": 0.39, "PBEsol": 0.31, "RPBE": 0.32}, {"member": "Σ3 (111)[1-10] symmetric tilt boundary", "r²SCAN": 0.81, "PBEsol": 0.78, "RPBE": 0.77}], "agreement": {"margin": 0.05, "all methods": {"on_each_member's_sign": {"agree": 3, "disagree": 0}, "on_each_pair's_order": {"agree": 2, "disagree": 0, "too_close_to_tell": 1}}, "PBEsol against r²SCAN": {"on_each_member's_sign": {"agree": 3, "disagree": 0}, "on_each_pair's_order": {"agree": 3, "disagree": 0}, "mean_difference": -0.0333, "mean_absolute_difference_as_percent_of_the_mean_size": 5.8, "mean_absolute_difference_in_changes_between_members_as_percent_of_their_mean_size": 18.4}, "RPBE against r²SCAN": {"on_each_member's_sign": {"agree": 3, "disagree": 0}, "on_each_pair's_order": {"agree": 2, "disagree": 0, "too_close_to_tell": 1}, "mean_difference": -0.06, "mean_absolute_difference_as_percent_of_the_mean_size": 8.7, "mean_absolute_difference_in_changes_between_members_as_percent_of_their_mean_size": 6.1}}}, {"quantity": "segregation energy of the lowest state, in eV (negative where it's bound)", "methods_and_checks": ["r²SCAN forms and saddles in the DFT code, from a learned potential's search, with the other methods as single points on those structures, scaled to their own lattices. They're at 0 K, with one defect in a small periodic cell. Each migration barrier counts from the lowest state in its own cell, so a boundary that binds the mover can have a higher one than the crystal and still carry more. A migration barrier leaves out the cost of forming the defect. Antisites weren't sought beside a guest, while one of the host's own defects stands for any small group that was found with that atom less or more. Too few measurements could be compared to pass or fail our migration barriers in conducting compounds. The mean error of r²SCAN was 1.56 eV for 3 loosely measured activation energies of guests in films of TiN (205% of their size, with all of ours too high). Such measurements disagree widely, and a film may have open gaps between its grains."], "members": [{"member": "Σ3 (112)[1-10] symmetric tilt boundary", "r²SCAN": -1.05, "PBEsol": -0.97, "RPBE": -0.93}, {"member": "Σ5 (310)[001] symmetric tilt boundary", "r²SCAN": -1.61, "PBEsol": -1.53, "RPBE": -1.42}, {"member": "Σ3 (111)[1-10] symmetric tilt boundary", "r²SCAN": -1.62, "PBEsol": -1.52, "RPBE": -1.42}], "agreement": {"margin": 0.05, "all methods": {"on_each_member's_sign": {"agree": 3, "disagree": 0}, "on_each_pair's_order": {"agree": 2, "disagree": 0, "too_close_to_tell": 1}}, "PBEsol against r²SCAN": {"on_each_member's_sign": {"agree": 3, "disagree": 0}, "on_each_pair's_order": {"agree": 2, "disagree": 0, "too_close_to_tell": 1}, "mean_difference": 0.0867, "mean_absolute_difference_as_percent_of_the_mean_size": 6.1, "mean_absolute_difference_in_changes_between_members_as_percent_of_their_mean_size": 3.5}, "RPBE against r²SCAN": {"on_each_member's_sign": {"agree": 3, "disagree": 0}, "on_each_pair's_order": {"agree": 2, "disagree": 0, "too_close_to_tell": 1}, "mean_difference": 0.17, "mean_absolute_difference_as_percent_of_the_mean_size": 11.9, "mean_absolute_difference_in_changes_between_members_as_percent_of_their_mean_size": 14.0}}}, {"quantity": "migration barrier in the easiest direction less the perfect crystal's, in eV", "methods_and_checks": ["r²SCAN forms and saddles in the DFT code, from a learned potential's search, with the other methods as single points on those structures, scaled to their own lattices. They're at 0 K, with one defect in a small periodic cell. Each migration barrier counts from the lowest state in its own cell, so a boundary that binds the mover can have a higher one than the crystal and still carry more. A migration barrier leaves out the cost of forming the defect. Antisites weren't sought beside a guest, while one of the host's own defects stands for any small group that was found with that atom less or more. Too few measurements could be compared to pass or fail our migration barriers in conducting compounds. The mean error of r²SCAN was 1.56 eV for 3 loosely measured activation energies of guests in films of TiN (205% of their size, with all of ours too high). Such measurements disagree widely, and a film may have open gaps between its grains."], "members": [{"member": "Σ3 (112)[1-10] symmetric tilt boundary", "r²SCAN": 0.31, "PBEsol": 0.34, "RPBE": 0.26}, {"member": "Σ5 (310)[001] symmetric tilt boundary", "r²SCAN": -0.18, "PBEsol": -0.24, "RPBE": -0.23}, {"member": "Σ3 (111)[1-10] symmetric tilt boundary", "r²SCAN": 0.25, "PBEsol": 0.23, "RPBE": 0.21}], "agreement": {"margin": 0.05, "all methods": {"on_each_member's_sign": {"agree": 3, "disagree": 0}, "on_each_pair's_order": {"agree": 2, "disagree": 0, "too_close_to_tell": 1}}, "PBEsol against r²SCAN": {"on_each_member's_sign": {"agree": 3, "disagree": 0}, "on_each_pair's_order": {"agree": 3, "disagree": 0}, "mean_difference": -0.0167, "mean_absolute_difference_as_percent_of_the_mean_size": 14.9, "mean_absolute_difference_in_changes_between_members_as_percent_of_their_mean_size": 18.4}, "RPBE against r²SCAN": {"on_each_member's_sign": {"agree": 3, "disagree": 0}, "on_each_pair's_order": {"agree": 2, "disagree": 0, "too_close_to_tell": 1}, "mean_difference": -0.0467, "mean_absolute_difference_as_percent_of_the_mean_size": 18.9, "mean_absolute_difference_in_changes_between_members_as_percent_of_their_mean_size": 2.0}}}, {"quantity": "activation energy of that mover's dilute flux in the easiest direction less the perfect crystal's, in eV (with the segregation energy counted)", "methods_and_checks": ["r²SCAN forms and saddles in the DFT code, from a learned potential's search, with the other methods as single points on those structures, scaled to their own lattices. They're at 0 K, with one defect in a small periodic cell. Each migration barrier counts from the lowest state in its own cell, so a boundary that binds the mover can have a higher one than the crystal and still carry more. A migration barrier leaves out the cost of forming the defect. Antisites weren't sought beside a guest, while one of the host's own defects stands for any small group that was found with that atom less or more. Too few measurements could be compared to pass or fail our migration barriers in conducting compounds. The mean error of r²SCAN was 1.56 eV for 3 loosely measured activation energies of guests in films of TiN (205% of their size, with all of ours too high). Such measurements disagree widely, and a film may have open gaps between its grains."], "members": [{"member": "Σ3 (112)[1-10] symmetric tilt boundary", "r²SCAN": -0.73, "PBEsol": -0.63, "RPBE": -0.67}, {"member": "Σ5 (310)[001] symmetric tilt boundary", "r²SCAN": -1.79, "PBEsol": -1.78, "RPBE": -1.66}, {"member": "Σ3 (111)[1-10] symmetric tilt boundary", "r²SCAN": -1.38, "PBEsol": -1.29, "RPBE": -1.2}], "agreement": {"margin": 0.05, "all methods": {"on_each_member's_sign": {"agree": 3, "disagree": 0}, "on_each_pair's_order": {"agree": 3, "disagree": 0}}, "PBEsol against r²SCAN": {"on_each_member's_sign": {"agree": 3, "disagree": 0}, "on_each_pair's_order": {"agree": 3, "disagree": 0}, "mean_difference": 0.0667, "mean_absolute_difference_as_percent_of_the_mean_size": 5.1, "mean_absolute_difference_in_changes_between_members_as_percent_of_their_mean_size": 8.5}, "RPBE against r²SCAN": {"on_each_member's_sign": {"agree": 3, "disagree": 0}, "on_each_pair's_order": {"agree": 3, "disagree": 0}, "mean_difference": 0.123, "mean_absolute_difference_as_percent_of_the_mean_size": 9.5, "mean_absolute_difference_in_changes_between_members_as_percent_of_their_mean_size": 11.3}}}]}